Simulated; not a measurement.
{"formula": "Sr5Au4Ge", "space_group": "P4/mmm", "property": "Bader charges", "method": {"name": "r²SCAN, with Bader's analysis of the density", "program": "our DFT code", "known_error": "In our tests on over 100 crystals, our DFT code's and VASP's mean charges of an element differed by 0.01 e in the median, and by about 0.3 e at most, in perchlorates, where our DFT code's match a calculation with all the electrons."}, "notes": ["A Bader charge is not an oxidation state: in a salt it's usually smaller, and in an alloy it also counts how the atoms share the space.", "Our own script averages the atoms' charges, and gives any maximum of the density on a bond between two like atoms of a non-metal or metalloid to those atoms.", "Electrons between the atoms, as in an electride, count as an atom's unless the density has a maximum there.", "The values leave out spin–orbit coupling."], "structure": {"cell": {"a": 3.799, "c": 19.255}, "sites": [["Sr", "1a", 0, 0, 0], ["Sr", "2g", 0, 0, 0.1986], ["Sr", "2g", 0, 0, 0.3999], ["Au", "2h", 0.5, 0.5, 0.0977], ["Au", "2h", 0.5, 0.5, 0.2962], ["Ge", "1d", 0.5, 0.5, 0.5]], "relaxed_in": "r²SCAN", "starting_structure": "a guess, made by putting other elements into a known structure and scaling its cell"}, "values": {"mean_charges_e": {"Sr": 1.35, "Au": -1.32, "Ge": -1.46}, "mean_basin_volumes_Å3": {"Sr": 19.6, "Au": 35.8, "Ge": 36.9}}, "ground_state": {"method": "r²SCAN", "program": "our DFT code", "energy_above_hull_meV_per_atom": 82, "magnetic_order": "none"}, "run_times": {"this_property": ["Our DFT code, r²SCAN single point with Bader charges (10 atoms, 324 k-points): 23 s on 4 vCPUs (AMD EPYC)."]}}